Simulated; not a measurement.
{"step": "cyclo[C(CHCH2)CHCHCHCH]* + O* → cyclo[C(CHCH)CHCHCHCH]* + OH*", "face": "Ru(0001)", "method": "r²SCAN+rVV10 single points in two plane-wave PAW programs, our DFT code and VASP 6.6.1 (at 600 eV, mostly on its GW or hard potentials, with real-space projectors and from a rough start in RPBE), on a saddle and the minima on its two sides, as rev-vdW-DF2 made them from a learned potential's path. They share the slab of 64 atoms, the k-mesh and the smearing. Both values are without spin, so that they can be compared. rev-vdW-DF2 found no moment at the saddle, though r²SCAN may have a lower, magnetic state. The minima needn't be the lowest states of the reactants and products, and a star marks what is adsorbed. This tests the programs, and says nothing of the functional's own error.", "bonded": {"before": "C to 1 Ru (×7); O to 3 Ru", "top": "C to 2 Ru; H to 1 Ru; C to 1 Ru (×6); O to 3 Ru", "after": "C to 3 Ru; C to 1 Ru (×5); O to 3 Ru"}, "top_above_the_minimum_before_it_eV": {"our DFT code": 1.56, "VASP": 1.555, "difference": "0.005 eV, 0.3% of their mean size"}, "top_above_the_minimum_after_it_eV": {"our DFT code": 0.996, "VASP": 0.989, "difference": "0.007 eV, 0.7% of their mean size"}, "run_times": ["r²SCAN+rVV10 single point on a slab in our DFT code, with a search for lower electronic states, 3 runs (79 atoms): 128 to 186 s each on 16 vCPUs (AMD EPYC)."]}